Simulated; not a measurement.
{"material": "C2/m Ni₃Sn₄(100) on P4/nmm WO₃(001)", "family": "metals on semiconductors and insulators", "design": {"substrate": "WO3", "film": "Ni3Sn4", "fit": 1}, "method": "One abrupt interface between two stoichiometric slabs in vacuum, at 0 K, with the film strained to the substrate. Indices are on the axes of each space group's standard setting. Each crystal was relaxed beforehand in r²SCAN+rVV10 in VASP. The learned potential PET-MAD ranked its faces and endings, and with D3 chose the arrangement, and but for magnetic metals and some other magnets set the film's thinning and inner displacements and each slab's far face, which DFT holds as they are. r²SCAN+rVV10 in our DFT code (PAW, 480 eV, dipole correction) relaxed up to 6 Å on each side of the interface, and the same atoms of each slab alone, for up to three pairs of endings. The values are those of the pair with the highest work of separation less the cost of its two cuts, which is the potential's less what the bare slabs gain in DFT. That pair's bare film is then compared, by its shape, with a table, made once beforehand, of the substrates that this library's calculations relaxed for the same cut of its face. Here the most like of them lies clearly above the lowest in a cell that tiles this one, of those with no more paired anions. So the film is also started from that lowest slab, strained to fit, and relaxed and run in the same way as the search's. It ends 0.36 J/m² lower, so the work of separation, the film's bare levels and the dipole are that film's. Band edges are those of the unstrained bulk crystals in HSE06, plus any spin–orbit shift, lined up by the atoms' potentials in each slab's middle, and followed to the interface along any field there. The spin–orbit shifts of WO₃ are from r²SCAN in VASP.", "check_against_measurements": {"summary": "The barriers were compared with published measurements on 249 pairs, whatever face was measured and with a pair's two barriers related by its measured gap, and were 0.45 eV off for electrons and 0.53 for holes (root mean square), with the largest misses on wide gaps. Their differences between two substrates under one metal beat predicting none, though for electrons only narrowly without the gaps of over 5 eV, but those between two metals on one substrate didn't: they were 0.44 eV off against 0.38, though 70% of those measured at 0.2 eV or more had the right sign. The works were compared with those of 62 pairs, mostly from liquid drops on ceramics or glass and then raised by 28% (the median by which the solid metals' calculated surface energies exceed their liquids' measured surface tensions), and were 0.76 J/m² too high on average, most of all on nitrides, SiC and diamond, and their differences were worse than predicting none (1.04 against 0.54 J/m²). The dipole is unchecked. Where two metals' barriers were calculated to differ by 0.65 eV or more, the measured difference was typically a third of that, so a ranking of metals is the calculation's, and may not hold in real contacts. The 25 electron barriers that were calculated at 0.6 eV or less, with 1.5 eV or more for holes, were 0.5 eV too low on average. About a fifth of the library was added after this comparison: most of its magnets, ordered alloys and semimetals, every crystal of over 24 atoms, and those with Pr, Nd or a noble gas. Eleven electron barriers with those metals, seven of them Cr's, were then 0.77 eV off, or 0.43 without Cr on BN, which was 2.2 eV too low. Three more were stopped unfinished.", "properties": {"electron barrier": {"bar": "missed, with an error in a change of substrate of 0.63 eV, against a bar of 0.40 and 1.31 for predicting no change", "least_change_taken_as_resolved": "0.65 eV"}, "hole barrier": {"bar": "missed, with an error in a change of substrate of 0.80 eV, against a bar of 0.40 and 1.71 for predicting no change", "least_change_taken_as_resolved": "0.8 eV"}}, "failed": {"a barrier's change between two metals on one substrate": "an error of 0.44 eV, against a bar of 0.40 and 0.38 for predicting no change", "work of separation": "an error in a change of 1.04 J/m², against a bar of 0.45 and 0.54 for predicting no change"}}, "known_limit": "Against measurements of liquid metals on crystals with a gap, this method's works of separation did worse than predicting no change. They are those of ideal, clean faces, and can be many times the measured ones, above all on diamond, SiC and nitrides.", "warnings": ["Nothing tests how far the two crystals would react in time, or whether this interface could be grown. Other faces, endings or oxygen contents can give very different values."], "caution": "Some of these results are doubtful; see the notes after them.", "substrate": {"formula": "WO3", "space_group": "P4/nmm", "lattice_lengths_A": [5.302, 5.302, 3.92], "face": "(001)", "cells_in_the_ending": 1, "outer_planes_before_relaxing": "O, WO₄ at 2.0 Å, W at 2.3 Å (the cut goes through a plane of O₂, and leaves it partly filled, with O)", "on_the_relaxed_bare_face": "each element's outermost atom lies at a depth of 0.0 Å for O and 1.7 Å for W", "hse06_gap_eV": 1.66, "r2scan_rvv10_gap_without_spin_orbit_coupling_eV": 0.94, "spin_orbit_coupling_included": true, "bare_ionisation_energy_eV": 8.54, "bare_electron_affinity_eV": 6.88}, "film": {"formula": "Ni3Sn4", "space_group": "C2/m", "lattice_lengths_A": [12.135, 4.041, 5.201], "face": "(100)", "cells_in_the_ending": 1, "outer_planes_before_relaxing": "Ni, Sn at 0.8 Å, Sn at 2.0 Å, Ni at 2.5 Å", "on_the_relaxed_bare_face": "each element's outermost atom lies at a depth of 0.0 Å for Ni and 0.4 Å for Sn", "note": "The lattice lengths are the unstrained crystal's, and the bare levels the strained film's.", "bare_work_function_eV": 4.41}, "fit": "4 cells of Ni₃Sn₄(100) on 3 of WO₃(001), with [001] along [100], in 84.3 Å² and 200 atoms; the film is strained by +2.0% and −1.6% in the plane and +0.0% along its normal", "values": {"electron_barrier_eV": -0.67, "hole_barrier_eV": 2.34, "work_of_separation_J_per_m2": 0.9, "shortest_distance_across_A": 1.95, "interface_dipole_eV": -1.8}, "standard_errors": {"electron_barrier_eV": 0.67, "hole_barrier_eV": 0.67, "interface_dipole_eV": 0.67}, "definitions": {"electron_barrier_eV": "The substrate's conduction edge less the Fermi level.", "hole_barrier_eV": "The Fermi level less the substrate's valence edge.", "work_of_separation_J_per_m2": "The energy to part the interface into two relaxed slabs, with the film still strained.", "shortest_distance_across_A": "The shortest distance between an atom of the substrate and one of the film.", "interface_dipole_eV": "How far joining raises the film's levels against the substrate's, from where a common vacuum level puts them.", "standard_errors": "Rough allowances for tied endings, a field in a slab, charge in r²SCAN's bands or a semimetal's gap on the k-mesh. They aren't statistical, and leave out the method's own error."}, "search": ["the learned potential PET-MAD, with D3's dispersion, relaxed 30 placings of 3 pairs of endings, and has a work of separation of 1.26 J/m² for this one, against its own bare slabs", "WO₃ ends, before relaxing and in one cell of its face, in O, WO₄ at 2.0 Å, W at 2.3 Å (the cut goes through a plane of O₂, and leaves it partly filled, with O)", "Ni₃Sn₄ ends, before relaxing and in one cell of its face, in Ni, Sn at 0.8 Å, Sn at 2.0 Å, Ni at 2.5 Å"], "other_endings": ["with Ni₃Sn₄ ending in Sn, Ni at 0.8 Å, Sn at 1.7 Å, Sn at 2.9 Å, the search's own cells rank 0.32 J/m² behind in the same DFT, and that pair was taken no further", "with Ni₃Sn₄ ending in Sn, Ni at 0.5 Å, Ni at 1.3 Å, Sn at 1.8 Å, the search's own cells rank 0.36 J/m² behind in the same DFT, and that pair was taken no further"], "bonding": "shortest distance across 1.95 Å (Ni–O, the film's atom first); contacts within 1.17 times their covalent radii and 0.7 Å of both atoms' shortest: Ni–O 7.1 per nm² at 1.95–2.05 Å, Sn–O 1.2 per nm² at 2.15 Å, Sn–W 1.2 per nm² at 3.41 Å", "structure": {"cell_A": [[5.302, 0.0, 0.0], [0.0, 15.907, 0.0], [0.0, 0.0, 48.0]], "symbols": "O W O O O O W O O W O O O O W O O W O O O O W O O W O O O O W O O W O O O O W O O W O O O O W O O W O O O O W O O W O O O O W O O W O O O O W O O W O O O O W O O W O O O O W O O W O O O O W O O W O O O O W O O W O O O O W O O W O O O O W O O W O O O O W O O W O O O O W O O W O O O O W O Sn Sn Ni Ni Sn Sn Ni Sn Sn Ni Ni Sn Sn Ni Sn Sn Ni Ni Sn Sn Ni Sn Sn Ni Ni Sn Sn Ni Sn Sn Ni Ni Sn Sn Ni Sn Sn Ni Ni Sn Sn Ni Sn Sn Ni Ni Sn Sn Ni Sn Sn Ni Ni Sn Sn Ni", "substrate_atoms": 144, "positions_from_the_learned_potential_A": [[5.3, 2.65, 6.64], [0.01, 2.65, 8.32], [3.95, 1.3, 8.6], [1.35, 1.3, 8.6], [1.35, 4.01, 8.59], [3.94, 4.0, 8.59], [2.66, 0.0, 9.01], [5.3, 2.66, 10.65], [2.65, 15.9, 10.73], [0.0, 2.65, 12.4], [3.98, 1.33, 12.66], [1.33, 1.33, 12.66], [1.33, 3.98, 12.66], [3.98, 3.98, 12.66], [2.65, 0.0, 12.91], [0.0, 2.65, 14.57], [2.65, 0.0, 14.67], [0.0, 2.65, 16.32], [3.98, 1.33, 16.58], [1.33, 1.33, 16.58], [1.33, 3.98, 16.58], [3.98, 3.98, 16.58], [2.65, 0.0, 16.83], [0.0, 2.65, 18.49], [2.65, 0.0, 18.59], [0.0, 2.65, 20.24], [3.98, 1.33, 20.5], [1.33, 1.33, 20.5], [1.33, 3.98, 20.5], [3.98, 3.98, 20.5], [2.65, 0.0, 20.75], [0.0, 2.65, 22.41], [2.65, 0.0, 22.51], [0.0, 2.65, 24.16], [3.98, 1.33, 24.42], [1.33, 1.33, 24.42], [1.33, 3.98, 24.42], [3.98, 3.98, 24.42], [2.66, 0.0, 24.59], [5.16, 2.81, 26.29], [2.68, 15.83, 26.43], [5.28, 2.67, 28.0], [3.97, 1.34, 28.24], [1.28, 1.36, 28.24], [1.34, 3.99, 28.24], [4.04, 3.9, 28.83], [2.62, 0.05, 28.42], [2.52, 0.27, 30.25], [5.3, 7.95, 6.64], [0.01, 7.96, 8.32], [3.95, 6.6, 8.6], [1.35, 6.6, 8.6], [1.35, 9.31, 8.59], [3.94, 9.3, 8.59], [2.66, 5.3, 9.01], [5.3, 7.96, 10.65], [2.65, 5.3, 10.73], [0.0, 7.95, 12.4], [3.98, 6.63, 12.66], [1.33, 6.63, 12.66], [1.33, 9.28, 12.66], [3.98, 9.28, 12.66], [2.65, 5.3, 12.91], [0.0, 7.95, 14.57], [2.65, 5.3, 14.67], [0.0, 7.95, 16.32], [3.98, 6.63, 16.58], [1.33, 6.63, 16.58], [1.33, 9.28, 16.58], [3.98, 9.28, 16.58], [2.65, 5.3, 16.83], [0.0, 7.95, 18.49], [2.65, 5.3, 18.59], [0.0, 7.95, 20.24], [3.98, 6.63, 20.5], [1.33, 6.63, 20.5], [1.33, 9.28, 20.5], [3.98, 9.28, 20.5], [2.65, 5.3, 20.75], [0.0, 7.95, 22.41], [2.65, 5.3, 22.51], [0.0, 7.95, 24.16], [3.98, 6.63, 24.42], [1.33, 6.63, 24.42], [1.33, 9.28, 24.42], [3.98, 9.28, 24.42], [2.67, 5.3, 24.63], [5.17, 7.8, 26.29], [2.83, 5.31, 26.48], [5.28, 7.95, 28.0], [4.09, 6.67, 28.83], [1.4, 6.7, 28.25], [1.2, 9.33, 28.22], [3.9, 9.21, 28.23], [2.61, 5.32, 28.5], [2.28, 5.31, 30.29], [5.3, 13.26, 6.64], [0.01, 13.26, 8.32], [3.95, 11.9, 8.6], [1.35, 11.9, 8.6], [1.35, 14.61, 8.59], [3.94, 14.6, 8.59], [2.66, 10.61, 9.01], [5.3, 13.26, 10.65], [2.65, 10.6, 10.73], [0.0, 13.26, 12.4], [3.98, 11.93, 12.66], [1.33, 11.93, 12.66], [1.33, 14.58, 12.66], [3.98, 14.58, 12.66], [2.65, 10.6, 12.91], [0.0, 13.26, 14.57], [2.65, 10.6, 14.67], [0.0, 13.26, 16.32], [3.98, 11.93, 16.58], [1.33, 11.93, 16.58], [1.33, 14.58, 16.58], [3.98, 14.58, 16.58], [2.65, 10.6, 16.83], [0.0, 13.26, 18.49], [2.65, 10.6, 18.59], [0.0, 13.26, 20.24], [3.98, 11.93, 20.5], [1.33, 11.93, 20.5], [1.33, 14.58, 20.5], [3.98, 14.58, 20.5], [2.65, 10.6, 20.75], [0.0, 13.26, 22.41], [2.65, 10.6, 22.51], [0.0, 13.26, 24.16], [3.98, 11.93, 24.42], [1.33, 11.93, 24.42], [1.33, 14.58, 24.42], [3.98, 14.58, 24.42], [2.66, 10.61, 24.59], [5.12, 13.25, 26.45], [2.68, 10.69, 26.43], [0.0, 13.26, 28.15], [4.1, 11.87, 28.73], [1.38, 12.01, 28.41], [1.31, 14.58, 28.38], [4.02, 14.57, 28.73], [2.61, 10.57, 28.41], [2.51, 10.32, 30.24], [4.93, 9.28, 41.36], [2.68, 7.28, 40.44], [0.08, 7.28, 39.63], [3.82, 9.27, 38.93], [1.23, 9.27, 38.47], [4.12, 7.28, 37.3], [2.71, 9.27, 36.43], [1.26, 11.25, 35.62], [4.25, 9.24, 34.45], [1.62, 9.3, 33.84], [0.04, 11.24, 33.17], [2.79, 7.33, 32.53], [0.32, 9.33, 31.43], [4.48, 7.21, 30.66], [4.93, 13.25, 41.36], [2.68, 11.26, 40.44], [0.08, 11.26, 39.63], [3.82, 13.25, 38.93], [1.23, 13.25, 38.47], [4.12, 11.26, 37.3], [2.71, 13.25, 36.43], [1.26, 15.25, 35.63], [4.26, 13.25, 34.5], [1.56, 13.25, 33.91], [0.04, 15.26, 33.16], [2.72, 11.3, 32.68], [0.27, 13.25, 31.55], [4.17, 11.35, 30.68], [4.93, 1.32, 41.36], [2.68, 15.24, 40.44], [0.08, 15.24, 39.63], [3.82, 1.32, 38.93], [1.23, 1.32, 38.47], [4.12, 15.24, 37.3], [2.71, 1.32, 36.43], [1.29, 3.3, 35.56], [4.25, 1.35, 34.45], [1.61, 1.29, 33.84], [0.12, 3.3, 33.14], [2.72, 15.2, 32.68], [0.31, 1.26, 31.42], [4.17, 15.13, 30.68], [4.93, 5.3, 41.36], [2.68, 3.31, 40.44], [0.08, 3.31, 39.63], [3.82, 5.3, 38.93], [1.23, 5.3, 38.47], [4.12, 3.31, 37.3], [2.71, 5.29, 36.43], [1.29, 7.28, 35.56], [4.25, 5.29, 34.43], [1.68, 5.29, 33.87], [0.12, 7.29, 33.14], [2.78, 3.25, 32.53], [0.51, 5.29, 31.52], [4.47, 3.38, 30.66]], "relaxed_positions_A": [[5.3, 2.65, 6.64], [0.01, 2.65, 8.32], [3.95, 1.3, 8.6], [1.35, 1.3, 8.6], [1.35, 4.01, 8.59], [3.94, 4.0, 8.59], [2.66, 0.0, 9.01], [5.3, 2.66, 10.65], [2.65, 15.9, 10.73], [0.0, 2.65, 12.4], [3.98, 1.33, 12.66], [1.33, 1.33, 12.66], [1.33, 3.98, 12.66], [3.98, 3.98, 12.66], [2.65, 0.0, 12.91], [0.0, 2.65, 14.57], [2.65, 0.0, 14.67], [0.0, 2.65, 16.32], [3.98, 1.33, 16.58], [1.33, 1.33, 16.58], [1.33, 3.98, 16.58], [3.98, 3.98, 16.58], [2.65, 0.0, 16.83], [0.0, 2.65, 18.49], [2.65, 0.0, 18.59], [0.0, 2.65, 20.24], [3.98, 1.33, 20.5], [1.33, 1.33, 20.5], [1.33, 3.98, 20.5], [3.98, 3.98, 20.5], [2.65, 0.0, 20.75], [0.0, 2.65, 22.41], [2.65, 0.0, 22.51], [0.0, 2.65, 24.16], [3.98, 1.33, 24.42], [1.33, 1.33, 24.42], [1.33, 3.98, 24.42], [3.98, 3.98, 24.42], [2.66, -0.0, 24.63], [5.16, 2.75, 26.31], [2.68, 15.84, 26.44], [5.3, 2.67, 28.03], [4.03, 1.28, 28.28], [1.35, 1.43, 28.27], [1.27, 4.05, 28.22], [3.97, 3.86, 28.8], [2.64, 0.06, 28.45], [2.48, 0.24, 30.28], [5.3, 7.95, 6.64], [0.01, 7.96, 8.32], [3.95, 6.6, 8.6], [1.35, 6.6, 8.6], [1.35, 9.31, 8.59], [3.94, 9.3, 8.59], [2.66, 5.3, 9.01], [5.3, 7.96, 10.65], [2.65, 5.3, 10.73], [0.0, 7.95, 12.4], [3.98, 6.63, 12.66], [1.33, 6.63, 12.66], [1.33, 9.28, 12.66], [3.98, 9.28, 12.66], [2.65, 5.3, 12.91], [0.0, 7.95, 14.57], [2.65, 5.3, 14.67], [0.0, 7.95, 16.32], [3.98, 6.63, 16.58], [1.33, 6.63, 16.58], [1.33, 9.28, 16.58], [3.98, 9.28, 16.58], [2.65, 5.3, 16.83], [0.0, 7.95, 18.49], [2.65, 5.3, 18.59], [0.0, 7.95, 20.24], [3.98, 6.63, 20.5], [1.33, 6.63, 20.5], [1.33, 9.28, 20.5], [3.98, 9.28, 20.5], [2.65, 5.3, 20.75], [0.0, 7.95, 22.41], [2.65, 5.3, 22.51], [0.0, 7.95, 24.16], [3.98, 6.63, 24.42], [1.33, 6.63, 24.42], [1.33, 9.28, 24.42], [3.98, 9.28, 24.42], [2.67, 5.3, 24.65], [5.17, 7.84, 26.31], [2.83, 5.3, 26.48], [5.3, 7.97, 28.03], [4.1, 6.64, 28.8], [1.42, 6.75, 28.24], [1.17, 9.39, 28.25], [3.85, 9.18, 28.27], [2.62, 5.33, 28.5], [2.26, 5.32, 30.26], [5.3, 13.26, 6.64], [0.01, 13.26, 8.32], [3.95, 11.9, 8.6], [1.35, 11.9, 8.6], [1.35, 14.61, 8.59], [3.94, 14.6, 8.59], [2.66, 10.61, 9.01], [5.3, 13.26, 10.65], [2.65, 10.6, 10.73], [0.0, 13.26, 12.4], [3.98, 11.93, 12.66], [1.33, 11.93, 12.66], [1.33, 14.58, 12.66], [3.98, 14.58, 12.66], [2.65, 10.6, 12.91], [0.0, 13.26, 14.57], [2.65, 10.6, 14.67], [0.0, 13.26, 16.32], [3.98, 11.93, 16.58], [1.33, 11.93, 16.58], [1.33, 14.58, 16.58], [3.98, 14.58, 16.58], [2.65, 10.6, 16.83], [0.0, 13.26, 18.49], [2.65, 10.6, 18.59], [0.0, 13.26, 20.24], [3.98, 11.93, 20.5], [1.33, 11.93, 20.5], [1.33, 14.58, 20.5], [3.98, 14.58, 20.5], [2.65, 10.6, 20.75], [0.0, 13.26, 22.41], [2.65, 10.6, 22.51], [0.0, 13.26, 24.16], [3.98, 11.93, 24.42], [1.33, 11.93, 24.42], [1.33, 14.58, 24.42], [3.98, 14.58, 24.42], [2.66, 10.61, 24.63], [5.16, 13.25, 26.39], [2.68, 10.68, 26.44], [0.02, 13.27, 28.1], [4.14, 11.85, 28.66], [1.42, 12.06, 28.39], [1.25, 14.64, 28.36], [3.96, 14.51, 28.68], [2.63, 10.58, 28.45], [2.45, 10.36, 30.28], [4.91, 9.26, 41.3], [2.66, 7.27, 40.38], [0.07, 7.27, 39.57], [3.8, 9.26, 38.87], [1.21, 9.26, 38.41], [4.1, 7.27, 37.24], [2.7, 9.26, 36.37], [1.25, 11.22, 35.58], [4.25, 9.2, 34.39], [1.62, 9.28, 33.78], [0.06, 11.22, 33.06], [2.79, 7.33, 32.41], [0.43, 9.33, 31.32], [4.56, 7.25, 30.59], [4.91, 13.24, 41.3], [2.66, 11.25, 40.38], [0.07, 11.25, 39.57], [3.8, 13.24, 38.87], [1.21, 13.24, 38.41], [4.1, 11.25, 37.24], [2.7, 13.23, 36.37], [1.25, 15.25, 35.58], [4.3, 13.24, 34.47], [1.58, 13.23, 33.9], [0.06, 15.25, 33.05], [2.76, 11.29, 32.69], [0.33, 13.23, 31.5], [4.16, 11.33, 30.63], [4.91, 1.31, 41.3], [2.66, 15.23, 40.38], [0.07, 15.22, 39.57], [3.8, 1.31, 38.87], [1.21, 1.31, 38.41], [4.1, 15.22, 37.24], [2.7, 1.3, 36.37], [1.29, 3.31, 35.49], [4.25, 1.36, 34.39], [1.62, 1.28, 33.78], [0.11, 3.29, 33.07], [2.75, 15.18, 32.69], [0.41, 1.25, 31.32], [4.16, 15.12, 30.63], [4.91, 5.29, 41.3], [2.66, 3.29, 40.38], [0.07, 3.29, 39.57], [3.8, 5.28, 38.87], [1.21, 5.28, 38.41], [4.1, 3.29, 37.24], [2.7, 5.28, 36.37], [1.29, 7.26, 35.48], [4.23, 5.28, 34.35], [1.69, 5.28, 33.78], [0.12, 7.27, 33.06], [2.78, 3.23, 32.42], [0.47, 5.27, 31.45], [4.52, 3.32, 30.59]], "largest_force_eV_per_A": 0.03}, "notes_on_the_results": {"warnings": ["Alone, the slab of WO₃ carries a field, by which its bare levels were moved 0.13 eV.", "WO₃'s bare levels, and so the dipole, are those of its partly filled plane, and may be far from a real surface's. So may the line-up, where the crystals hardly bond.", "The Fermi level has reached r²SCAN's own conduction band, whose carriers hold it back, so the barriers are less sure. The edges are read just behind the relaxed atoms.", "A negative barrier's size isn't reliable, since the edges were corrected after the charge had settled, and the k-mesh misses the band's extremum. It means that there is little or no barrier, and that the other is about the gap.", "Alone, the slab of Ni₃Sn₄ has rearranged, moving an atom of Ni by 2.5 Å. Its bare levels are that slab's, and the work is measured against it.", "The joined cell is the search's own, and wasn't started again from the lower bare film, so it may not be the lowest. A lower one would have a higher work, and could have another line-up and dipole.", "The comparison with measurements had each search's own bare slabs and joined cell, so it doesn't test a work that is found this way."]}, "run_times": ["structure search with the learned potential PET-MAD and D3 (200 atoms): 690 s on 16 vCPUs (AMD EPYC).", "r²SCAN+rVV10 potentials and edges of a bulk crystal in our DFT code (8 atoms): 8 s on 16 vCPUs (Intel Xeon).", "HSE06 band edges of a bulk crystal in our DFT code (8 atoms): 5 s on 16 vCPUs (AMD EPYC).", "r²SCAN+rVV10 relaxation of a slab in our DFT code, 7 runs (56 to 200 atoms): 110 to 1,702 s each on 16 vCPUs (AMD EPYC, Intel Xeon).", "r²SCAN+rVV10 single point of a slab in our DFT code, 3 runs (200 atoms): 169 to 420 s each on 60 vCPUs (AMD EPYC, Intel Xeon).", "r²SCAN+rVV10 single point of a slab in our DFT code, 4 runs (56 to 144 atoms): 56 to 139 s each on 16 vCPUs (AMD EPYC, Intel Xeon).", "r²SCAN+rVV10 relaxation of the film that starts from the table's slab in our DFT code (56 atoms): 260 s on 16 vCPUs (Intel Xeon).", "r²SCAN+rVV10 single point of the film that starts from the table's slab in our DFT code (56 atoms): 131 s on 16 vCPUs (Intel Xeon).", "HSE06 band edges of WO₃, at listed points and over the zone, in our DFT code (8 atoms): 8 s on 16 vCPUs (AMD EPYC)."]}